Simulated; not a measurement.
{"title": "Ordered monolayers of R–SH (R = butyl) on bare Nb(110)", "method": "Plane-wave PAW DFT in VASP 6.6.1, at 0 K with no vibrations. rev-vdW-DF2 relaxed the structures, and r²SCAN+rVV10, optB88-vdW and BEEF-vdW are single points on those. The three vdW-DFs use VASP's recommended PAW datasets at 500 eV, and r²SCAN+rVV10 harder ones at 600 eV. The single points have real-space projectors, a dipole correction and on a metal a finer mesh of k-points than the relaxations. Smearing is Gaussian, of 0.15 eV on a metal and otherwise 0.03, and energies are extrapolated to none. At each density, rigid molecules with extended chains were packed from random starts, the learned potential PET-MAD-S with D3 relaxed and varied the best of those, and DFT relaxed the lowest few. The free molecule is the lowest of up to four conformers, with its chain extended.", "known_errors": "This kind of calculation missed our marks against measured monolayers, each of which was compared at its measured density, or else at the one with the lowest energy per molecule. For 33 layers the change of work function was off by 0.5 to 0.6 eV (69 to 87%, by the functional), mostly too negative, which is about as poor as guessing one value. Only 8 of those were measured from a clean face, and there rev-vdW-DF2 was off by 0.4 eV (56%). The tilts of 22 were off by 23° (109%), mostly too large. The thicknesses of 13 were off by 18%, and the densities of 18 by 19%, both mostly too small. The energies are unchecked. A second, harder search of 55 random layers found a packing over 0.1 eV lower for 3 of them, by up to 0.3 eV (16%). It moved their changes of work function, which depend strongly on the packing, by about 0.14 eV (12%) on average, and by up to 1.6 eV. Finer k-points moved 16 layers' energies by at most 0.02 eV (0.3% on average). The layer is a perfect crystal with at most three molecules in its cell, on a flat face. So small a cell can space the heads unevenly, which overstates a layer's crowding. A real layer has disordered chains, domains and pinholes, and may rebuild the face, as thiolates do on Cu, Ag and Au by binding adatoms. The search started from the stated form of the head, with acidic protons free to move, so another form may be lower. No barrier to forming the layer, or to its falling apart, was calculated. The energies leave out the entropy that a gas loses on binding, and any solvent, so they don't by themselves say which density forms. ", "face": {"name": "bare Nb(110)", "made": "The slab was cut from the bulk crystal, with 4 atomic layers. The lowest 2 are held at the bulk's places. It keeps the lattice constants of r²SCAN+rVV10, and was relaxed again in each layer's own cell."}, "molecule": {"formula": "C₄H₁₀S", "smiles": "SCCCC", "R": "butyl"}, "equation": "R–SH → RS* + ½ H₂", "notation": "* marks what is on the face, and a negative energy is downhill from the clean face and the gas. A tilt is from the face's normal, and the thickness runs from the clean face's highest atom to each molecule's highest, both other than H, and is averaged over the cell's molecules. The change of work function is that of the vacuum level over the face, against that under the slab.", "layers": [{"molecules_per_nm²": 5.21, "area_per_molecule_Å²": 19.2, "molecules_in_the_cell": 2, "k_points": "6×8", "energy_of_the_equation_per_molecule_eV": {"rev-vdW-DF2": -2.82, "r²SCAN+rVV10": -3.04, "optB88-vdW": -2.89, "BEEF-vdW": -2.39}, "energy_per_area_in_rev-vdW-DF2_eV_per_nm²": -14.7, "change_of_work_function_eV": {"rev-vdW-DF2": -2.31, "r²SCAN+rVV10": -2.48, "optB88-vdW": -2.28, "BEEF-vdW": -2.2}, "work_function_of_the_clean_slab_eV": {"rev-vdW-DF2": 4.71, "r²SCAN+rVV10": 4.68, "optB88-vdW": 4.71, "BEEF-vdW": 4.69}, "tilt_of_each_tail_degrees": [26, 43], "thickness_Å": 6.5, "gauche_bonds_within_the_cell's_tails": 0, "each_molecule's_bonds_to_the_face_Å": ["S–Nb 2.46, S–Nb 2.47, S–Nb 2.49", "S–Nb 2.43, S–Nb 2.47, S–Nb 2.64, S–Nb 2.69"], "packings_relaxed_with_the_potential": 80, "DFT's_other_packings_above_it_eV_per_molecule": [0.01, 0.05]}, {"molecules_per_nm²": 4.34, "area_per_molecule_Å²": 23.0, "molecules_in_the_cell": 1, "k_points": "8×10", "energy_of_the_equation_per_molecule_eV": {"rev-vdW-DF2": -3.01, "r²SCAN+rVV10": -3.25, "optB88-vdW": -3.07, "BEEF-vdW": -2.68}, "energy_per_area_in_rev-vdW-DF2_eV_per_nm²": -13.1, "change_of_work_function_eV": {"rev-vdW-DF2": -2.13, "r²SCAN+rVV10": -2.28, "optB88-vdW": -2.09, "BEEF-vdW": -2.01}, "work_function_of_the_clean_slab_eV": {"rev-vdW-DF2": 4.7, "r²SCAN+rVV10": 4.67, "optB88-vdW": 4.71, "BEEF-vdW": 4.68}, "tilt_of_each_tail_degrees": [43], "thickness_Å": 6.2, "gauche_bonds_within_the_cell's_tails": 0, "each_molecule's_bonds_to_the_face_Å": ["S–Nb 2.43, S–Nb 2.44, S–Nb 2.74, S–Nb 2.75"], "packings_relaxed_with_the_potential": 53, "DFT's_other_packings_above_it_eV_per_molecule": [0.0, 0.09]}, {"molecules_per_nm²": 3.72, "area_per_molecule_Å²": 26.9, "molecules_in_the_cell": 2, "k_points": "4×9", "energy_of_the_equation_per_molecule_eV": {"rev-vdW-DF2": -3.02, "r²SCAN+rVV10": -3.25, "optB88-vdW": -3.06, "BEEF-vdW": -2.69}, "energy_per_area_in_rev-vdW-DF2_eV_per_nm²": -11.2, "change_of_work_function_eV": {"rev-vdW-DF2": -1.91, "r²SCAN+rVV10": -2.04, "optB88-vdW": -1.88, "BEEF-vdW": -1.79}, "work_function_of_the_clean_slab_eV": {"rev-vdW-DF2": 4.71, "r²SCAN+rVV10": 4.68, "optB88-vdW": 4.71, "BEEF-vdW": 4.68}, "tilt_of_each_tail_degrees": [54, 43], "thickness_Å": 5.9, "gauche_bonds_within_the_cell's_tails": 0, "each_molecule's_bonds_to_the_face_Å": ["S–Nb 2.44, S–Nb 2.45, S–Nb 2.75, S–Nb 2.76", "S–Nb 2.43, S–Nb 2.44, S–Nb 2.73, S–Nb 2.77"], "packings_relaxed_with_the_potential": 77, "DFT's_other_packings_above_it_eV_per_molecule": [0.06, 0.14]}], "between_the_densities": {"molecules_per_nm²_with_the_lowest_energy_per_molecule": {"rev-vdW-DF2": 3.72, "r²SCAN+rVV10": 3.72, "optB88-vdW": 4.34, "BEEF-vdW": 3.72}, "one_density_is_within_0.05_eV_of_the_lowest_in_every_method": true, "energy_of_each_added_molecule_eV": {"from 3.72 to 4.34 per nm²": {"rev-vdW-DF2": -3.0, "r²SCAN+rVV10": -3.3, "optB88-vdW": -3.1, "BEEF-vdW": -2.6}, "from 4.34 to 5.21 per nm²": {"rev-vdW-DF2": -1.8, "r²SCAN+rVV10": -2.0, "optB88-vdW": -2.0, "BEEF-vdW": -1.0}}, "note": "An added molecule's energy is a small difference between two layers, which magnifies their errors several times."}, "structure_of_one_layer": {"molecules_per_nm²": 4.34, "cell_Å": [[0.951, 5.379, 0.0], [-3.804, 2.69, 0.0], [0.0, 0.0, 30.0]], "atoms_Å": ["Nb -2.85 4.03 1.00 held", "Nb -1.90 5.38 3.33 held", "Nb -1.87 1.39 5.63", "Nb -0.95 2.69 8.13", "Nb 0.00 4.03 1.00 held", "Nb 0.00 0.00 3.33 held", "Nb -2.85 4.04 5.70", "Nb -1.82 5.49 7.91", "Nb -1.90 1.34 1.00 held", "Nb -0.95 2.69 3.33 held", "Nb -0.03 3.99 5.64", "Nb -0.07 -0.10 7.91", "S -2.85 4.05 9.58", "C -2.92 4.18 11.43", "C -4.20 3.60 12.00", "C -4.33 3.86 13.50", "C -5.62 3.27 14.09", "H -2.83 5.26 11.64", "H -2.02 3.67 11.81", "H -5.07 4.02 11.46", "H -4.23 2.51 11.80", "H -3.46 3.45 14.03", "H -4.31 4.95 13.68", "H -6.51 3.69 13.60", "H -5.70 3.48 15.17", "H -5.65 2.18 13.96"]}, "run_times": ["rev-vdW-DF2 relaxation of a molecule in VASP, with the learned potential PET-MAD-S choosing the steps, 2 runs (15 atoms): 190 to 277 s each on 32 vCPUs (AMD EPYC).", "single points of a molecule in VASP, in rev-vdW-DF2, optB88-vdW, BEEF-vdW (15 atoms): 207 s on 32 vCPUs (Intel Xeon).", "single points of a molecule in VASP, in r²SCAN+rVV10 (15 atoms): 176 s on 32 vCPUs (Intel Xeon).", "rev-vdW-DF2 relaxation of a molecule in VASP, with the learned potential PET-MAD-S choosing the steps (2 atoms): 160 s on 8 vCPUs (AMD EPYC).", "single points of a molecule in VASP, in rev-vdW-DF2, optB88-vdW, BEEF-vdW (2 atoms): 206 s on 8 vCPUs (AMD EPYC).", "single points of a molecule in VASP, in r²SCAN+rVV10 (2 atoms): 183 s on 8 vCPUs (AMD EPYC).", "search over packings with the learned potential PET-MAD-S and D3, 2 runs (48 to 56 atoms): 206 to 253 s each on 32 vCPUs (AMD EPYC, Intel Xeon).", "rev-vdW-DF2 relaxation in VASP, with the learned potential PET-MAD-S choosing the steps, 15 runs (12 to 48 atoms): 540 to 3,580 s each on 16 vCPUs (AMD EPYC).", "single points in VASP, in rev-vdW-DF2, optB88-vdW, BEEF-vdW, 9 runs (12 to 48 atoms): 1,469 to 23,237 s each on 16 vCPUs (AMD EPYC, Intel Xeon).", "single points in VASP, in r²SCAN+rVV10, 6 runs (12 to 56 atoms): 1,436 to 3,278 s each on 32 vCPUs (AMD EPYC, Intel Xeon).", "single points in VASP, in rev-vdW-DF2, with spin, 2 runs (26 to 48 atoms): 837 to 1,104 s each on 16 vCPUs (AMD EPYC, Intel Xeon).", "search over packings with the learned potential PET-MAD-S and D3 (26 atoms): 125 s on 16 vCPUs (Intel Xeon).", "rev-vdW-DF2 relaxation in VASP, with the learned potential PET-MAD-S choosing the steps, 3 runs (56 atoms): 1,699 to 3,575 s each on 32 vCPUs (AMD EPYC).", "single points in VASP, in rev-vdW-DF2, optB88-vdW, BEEF-vdW, 3 runs (56 atoms): 2,444 to 3,311 s each on 32 vCPUs (AMD EPYC, Intel Xeon).", "single points in VASP, in rev-vdW-DF2, with spin (56 atoms): 849 s on 32 vCPUs (AMD EPYC)."]}